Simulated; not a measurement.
{"material": "P-3m1 Mg₃Sb₂(0001) on Fm-3m K₂Te(111)", "family": "junctions of semiconductors and insulators", "design": {"substrate": "K2Te", "film": "Mg3Sb2", "fit": 1}, "method": "One abrupt interface between two stoichiometric slabs in vacuum, at 0 K, with the film strained to the substrate. Indices are on the axes of each space group's standard setting. Each crystal was relaxed beforehand in r²SCAN+rVV10 in VASP. The learned potential PET-MAD ranked its faces and endings, and with D3 chose the arrangement, and but for magnetic metals and some other magnets set the film's thinning and inner displacements and each slab's far face, which DFT holds as they are. r²SCAN+rVV10 in our DFT code (PAW, 480 eV, dipole correction) relaxed up to 6 Å on each side of the interface, and the same atoms of each slab alone, for up to three pairs of endings. The values are those of the pair with the highest work of separation less the cost of its two cuts, which is the potential's less what the bare slabs gain in DFT. Band edges are those of the unstrained bulk crystals in HSE06, plus any spin–orbit shift from r²SCAN in VASP, lined up by the atoms' potentials in each slab's middle, and followed to the interface along any field there.", "check_against_measurements": {"summary": "The valence offsets were compared with published measurements on 103 pairs, whatever face was measured, and the conduction offsets on 40, many of them derived from measured gaps. They were 0.91 and 0.93 eV off (root mean square). Half of the valence offsets were within 0.38 eV, but 19 missed by over 1 eV, and the worst by 3.9 eV. Sorted afterwards, those with a face that is said to be made neutral by a partly filled plane, or with a warning of a field, did no better than predicting no change, and those with a gap of over 6 eV were about 1.2 eV off. The work and the dipole are unchecked. About a fifth of the library was added after this comparison: most of its magnets, ordered alloys and semimetals, every crystal of over 24 atoms, and those with Pr, Nd or a noble gas.", "properties": {"valence offset": {"bar": "missed, with a mean error in a change of 0.92 eV, against a bar of 0.35 and 1.76 for predicting no change", "least_change_taken_as_resolved": "0.95 eV"}, "conduction offset": {"bar": "missed, with a mean error in a change of 0.70 eV, against a bar of 0.35 and 1.42 for predicting no change", "least_change_taken_as_resolved": "0.95 eV"}}}, "known_limit": "Our DFT code often warns that a k-mesh, which is shifted off Γ, lacks the crystal's symmetry. For 107 bulk crystals with that warning, the HSE06 gaps were within 0.1 eV of VASP's. Its effect on the slabs is untested.", "warnings": ["Nothing tests how far the two crystals would react in time, or whether this interface could be grown. Other faces, endings or oxygen contents can give very different values."], "caution": "Some of these results are doubtful; see the notes after them.", "substrate": {"formula": "K2Te", "space_group": "Fm-3m", "lattice_lengths_A": [8.131, 8.131, 8.131], "face": "(111)", "cells_in_the_ending": 1, "outer_planes_before_relaxing": "K, Te at 1.2 Å, K at 2.3 Å", "on_the_relaxed_bare_face": "each element's outermost atom lies at a depth of 0.0 Å for K and 1.1 Å for Te", "hse06_gap_eV": 2.78, "r2scan_rvv10_gap_without_spin_orbit_coupling_eV": 2.53, "spin_orbit_coupling_included": true, "bare_ionisation_energy_eV": 3.88, "bare_electron_affinity_eV": 1.1}, "film": {"formula": "Mg3Sb2", "space_group": "P-3m1", "lattice_lengths_A": [4.559, 4.559, 7.203], "face": "(0001)", "cells_in_the_ending": 1, "outer_planes_before_relaxing": "Mg, Sb at 1.0 Å, Mg at 2.6 Å", "on_the_relaxed_bare_face": "each element's outermost atom lies at a depth of 0.0 Å for Mg and 0.9 Å for Sb", "note": "The lattice lengths are the unstrained crystal's, and the bare levels the strained film's.", "hse06_gap_eV": 0.52, "r2scan_rvv10_gap_without_spin_orbit_coupling_eV": 0.54, "spin_orbit_coupling_included": true, "bare_ionisation_energy_eV": 2.84, "bare_electron_affinity_eV": 2.33}, "fit": "7 cells of Mg₃Sb₂(0001) on 4 of K₂Te(111), with [41-50] along [10-1], in 114.5 Å² and 188 atoms; the film is strained by −4.7% and −4.7% in the plane and +2.9% along its normal", "values": {"valence_offset_eV": 2.44, "conduction_offset_eV": 0.18, "work_of_separation_J_per_m2": 0.61, "shortest_distance_across_A": 2.82, "interface_dipole_eV": 1.4, "alignment": "staggered (type II), with the lower conduction edge in K₂Te and the higher valence edge in Mg₃Sb₂"}, "standard_errors": {}, "definitions": {"valence_offset_eV": "The film's valence edge less the substrate's.", "conduction_offset_eV": "The film's conduction edge less the substrate's.", "work_of_separation_J_per_m2": "The energy to part the interface into two relaxed slabs, with the film still strained.", "shortest_distance_across_A": "The shortest distance between an atom of the substrate and one of the film.", "interface_dipole_eV": "How far joining raises the film's levels against the substrate's, from where a common vacuum level puts them."}, "search": ["the learned potential PET-MAD, with D3's dispersion, relaxed 32 placings, and has a work of separation of 0.71 J/m² for this one", "K₂Te ends, before relaxing and in one cell of its face, in K, Te at 1.2 Å, K at 2.3 Å", "Mg₃Sb₂ ends, before relaxing and in one cell of its face, in Mg, Sb at 1.0 Å, Mg at 2.6 Å"], "other_endings": [], "bonding": "shortest distance across 2.82 Å (Mg–Te, the film's atom first); contacts within 1.17 times their covalent radii and 0.7 Å of both atoms' shortest: Mg–Te 3.5 per nm² at 2.82–2.92 Å, Sb–K 6.1 per nm² at 3.39–3.66 Å, Mg–K 1.7 per nm² at 3.57–3.69 Å", "structure": {"cell_A": [[11.499, 0.0, 0.0], [-5.75, 9.959, 0.0], [0.0, 0.0, 60.48]], "symbols": "K Te K K Te K K Te K K Te K K Te K K Te K K Te K K Te K K Te K K Te K K Te K K Te K K Te K K Te K K Te K K Te K Mg Sb Mg Sb Mg Mg Sb Mg Sb Mg Mg Sb Mg Sb Mg Mg Sb Mg Sb Mg Mg Sb Mg Sb Mg Mg Sb Mg Sb Mg Mg Sb Mg Sb Mg Mg Sb Mg Sb Mg Mg Sb Mg Sb Mg Mg Sb Mg Sb Mg Mg Sb Mg Sb Mg Mg Sb Mg Sb Mg Mg Sb Mg Sb Mg Mg Sb Mg Sb Mg Mg Sb Mg Sb Mg Mg Sb Mg Sb Mg Mg Sb Mg Sb Mg Mg Sb Mg Sb Mg Mg Sb Mg Sb Mg Mg Sb Mg Sb Mg Mg Sb Mg Sb Mg Mg Sb Mg Sb Mg Mg Sb Mg Sb Mg Mg Sb Mg Sb Mg Mg Sb Mg Sb Mg Mg Sb Mg Sb Mg Mg Sb Mg Sb Mg Mg Sb Mg Sb Mg", "substrate_atoms": 48, "positions_from_the_learned_potential_A": [[-0.0, 3.32, 7.21], [0.0, 0.0, 8.32], [2.88, 1.67, 9.53], [0.0, 0.0, 11.87], [2.87, 1.66, 13.04], [0.0, 3.32, 14.21], [2.87, 1.66, 16.56], [0.0, 3.32, 17.73], [0.0, 0.0, 18.91], [0.01, 3.3, 21.23], [11.27, 0.0, 22.36], [2.66, 1.34, 23.9], [-2.88, 8.3, 7.21], [-2.87, 4.98, 8.32], [0.01, 6.65, 9.53], [-2.87, 4.98, 11.87], [0.0, 6.64, 13.04], [-2.87, 8.3, 14.21], [0.0, 6.64, 16.56], [-2.87, 8.3, 17.73], [-2.87, 4.98, 18.91], [-2.8, 8.45, 21.22], [-2.74, 5.19, 22.36], [0.31, 6.47, 23.86], [5.75, 3.32, 7.21], [5.75, 0.0, 8.32], [8.63, 1.67, 9.53], [5.75, 0.0, 11.87], [8.62, 1.66, 13.04], [5.75, 3.32, 14.21], [8.62, 1.66, 16.56], [5.75, 3.32, 17.73], [5.75, 0.0, 18.91], [5.87, 3.16, 21.21], [-0.0, 9.95, 22.44], [8.55, 1.95, 23.81], [2.87, 8.3, 7.21], [2.87, 4.98, 8.32], [5.76, 6.65, 9.53], [2.87, 4.98, 11.87], [5.75, 6.64, 13.04], [2.87, 8.3, 14.21], [5.75, 6.64, 16.56], [2.87, 8.3, 17.73], [2.87, 4.98, 18.91], [2.71, 8.26, 21.26], [3.01, 4.69, 22.36], [5.73, 6.62, 22.55], [0.48, 0.77, 53.27], [2.94, 0.3, 52.32], [2.13, 2.68, 50.59], [0.48, 0.77, 48.94], [2.94, 0.3, 47.85], [0.48, 0.77, 45.98], [2.94, 0.3, 44.88], [2.12, 2.67, 43.21], [0.48, 0.77, 41.53], [2.94, 0.3, 40.43], [0.48, 0.77, 38.57], [2.94, 0.3, 37.47], [2.12, 2.67, 35.8], [0.48, 0.77, 34.12], [2.94, 0.3, 33.02], [0.48, 0.77, 31.16], [2.88, 0.31, 30.14], [2.5, 2.65, 28.31], [0.97, 0.73, 26.75], [-0.07, 9.91, 25.23], [2.12, 9.31, 53.27], [4.58, 8.84, 52.32], [9.52, 1.25, 50.59], [2.12, 9.31, 48.94], [4.59, 8.83, 47.85], [2.12, 9.31, 45.98], [4.59, 8.83, 44.88], [9.52, 1.25, 43.21], [2.12, 9.31, 41.53], [4.59, 8.83, 40.43], [2.12, 9.31, 38.57], [4.59, 8.83, 37.47], [9.52, 1.25, 35.8], [2.12, 9.31, 34.12], [4.59, 8.83, 33.02], [2.12, 9.31, 31.16], [4.6, 8.79, 30.08], [10.09, 0.95, 28.26], [2.59, 9.33, 26.31], [5.14, 9.21, 25.09], [5.41, 6.47, 53.27], [7.87, 5.99, 52.32], [-4.45, 8.37, 50.59], [5.41, 6.46, 48.94], [7.87, 5.99, 47.85], [5.41, 6.46, 45.98], [7.87, 5.99, 44.88], [-4.45, 8.36, 43.21], [5.41, 6.46, 41.53], [7.87, 5.99, 40.43], [5.41, 6.46, 38.57], [7.87, 5.99, 37.47], [-4.45, 8.36, 35.8], [5.41, 6.46, 34.12], [7.87, 5.99, 33.02], [5.41, 6.46, 31.16], [7.83, 6.01, 30.05], [-4.22, 8.31, 28.19], [5.76, 6.61, 26.03], [-3.19, 5.97, 25.08], [-1.99, 7.89, 53.27], [0.48, 7.41, 52.32], [-0.34, 9.79, 50.59], [-1.98, 7.89, 48.94], [0.48, 7.41, 47.85], [-1.99, 7.89, 45.98], [0.48, 7.41, 44.88], [-0.34, 9.78, 43.21], [-1.98, 7.89, 41.53], [0.48, 7.41, 40.43], [-1.99, 7.89, 38.57], [0.48, 7.41, 37.47], [-0.34, 9.78, 35.8], [-1.98, 7.89, 34.12], [0.48, 7.41, 33.02], [-1.99, 7.89, 31.16], [0.47, 7.44, 30.07], [5.05, 0.01, 28.49], [-1.81, 8.03, 26.47], [0.76, 7.48, 27.23], [1.3, 5.04, 53.27], [3.76, 4.57, 52.32], [2.95, 6.95, 50.59], [1.3, 5.04, 48.94], [3.77, 4.57, 47.85], [1.3, 5.04, 45.98], [3.76, 4.57, 44.88], [2.94, 6.94, 43.21], [1.3, 5.04, 41.53], [3.77, 4.57, 40.43], [1.3, 5.04, 38.57], [3.76, 4.57, 37.47], [2.94, 6.94, 35.8], [1.3, 5.04, 34.12], [3.77, 4.57, 33.02], [1.3, 5.04, 31.16], [3.8, 4.59, 30.06], [3.68, 6.89, 28.03], [1.81, 5.06, 26.74], [3.94, 4.68, 25.08], [4.58, 2.2, 53.27], [7.05, 1.72, 52.32], [6.23, 4.1, 50.59], [4.59, 2.2, 48.94], [7.05, 1.72, 47.85], [4.59, 2.2, 45.98], [7.05, 1.72, 44.88], [6.23, 4.09, 43.21], [4.59, 2.2, 41.53], [7.05, 1.72, 40.43], [4.59, 2.2, 38.57], [7.05, 1.72, 37.47], [6.23, 4.09, 35.8], [4.59, 2.2, 34.12], [7.05, 1.72, 33.02], [4.59, 2.2, 31.16], [7.05, 1.7, 30.08], [6.22, 4.49, 28.07], [4.79, 2.34, 26.53], [7.34, 1.76, 27.26], [8.69, 3.62, 53.27], [-0.34, 3.15, 52.32], [-1.16, 5.52, 50.59], [8.69, 3.62, 48.94], [-0.34, 3.14, 47.85], [8.69, 3.62, 45.98], [-0.34, 3.14, 44.88], [-1.16, 5.52, 43.21], [8.69, 3.62, 41.53], [-0.34, 3.14, 40.43], [8.69, 3.62, 38.57], [-0.34, 3.14, 37.47], [-1.16, 5.52, 35.8], [8.69, 3.62, 34.12], [-0.34, 3.14, 33.02], [8.69, 3.62, 31.16], [-0.34, 3.14, 30.07], [-1.26, 5.55, 28.55], [8.88, 3.89, 26.72], [-0.07, 3.18, 26.56]], "relaxed_positions_A": [[-0.0, 3.32, 7.21], [0.0, 0.0, 8.32], [2.88, 1.67, 9.53], [0.0, 0.0, 11.87], [2.87, 1.66, 13.04], [0.0, 3.32, 14.21], [2.87, 1.66, 16.56], [0.0, 3.32, 17.73], [0.0, 0.0, 18.91], [0.02, 3.3, 21.29], [11.3, -0.01, 22.34], [2.67, 1.38, 23.89], [-2.88, 8.3, 7.21], [-2.87, 4.98, 8.32], [0.01, 6.65, 9.53], [-2.87, 4.98, 11.87], [0.0, 6.64, 13.04], [-2.87, 8.3, 14.21], [0.0, 6.64, 16.56], [-2.87, 8.3, 17.73], [-2.87, 4.98, 18.91], [-2.82, 8.43, 21.29], [-2.74, 5.15, 22.36], [0.3, 6.49, 23.88], [5.75, 3.32, 7.21], [5.75, 0.0, 8.32], [8.63, 1.67, 9.53], [5.75, 0.0, 11.87], [8.62, 1.66, 13.04], [5.75, 3.32, 14.21], [8.62, 1.66, 16.56], [5.75, 3.32, 17.73], [5.75, 0.0, 18.91], [5.86, 3.18, 21.28], [-0.01, 9.95, 22.38], [8.57, 1.91, 23.81], [2.87, 8.3, 7.21], [2.87, 4.98, 8.32], [5.76, 6.65, 9.53], [2.87, 4.98, 11.87], [5.75, 6.64, 13.04], [2.87, 8.3, 14.21], [5.75, 6.64, 16.56], [2.87, 8.3, 17.73], [2.87, 4.98, 18.91], [2.72, 8.25, 21.34], [3.0, 4.73, 22.36], [5.75, 6.61, 22.61], [0.47, 0.81, 53.28], [2.93, 0.34, 52.33], [2.12, 2.72, 50.6], [0.47, 0.81, 48.95], [2.94, 0.34, 47.86], [0.47, 0.81, 45.99], [2.93, 0.34, 44.89], [2.11, 2.71, 43.22], [0.47, 0.81, 41.54], [2.94, 0.34, 40.44], [0.47, 0.81, 38.58], [2.93, 0.34, 37.48], [2.11, 2.71, 35.81], [0.47, 0.81, 34.13], [2.94, 0.34, 33.03], [0.47, 0.81, 31.17], [2.86, 0.34, 30.17], [2.46, 2.69, 28.31], [0.97, 0.75, 26.75], [-0.07, 9.91, 25.2], [2.11, 9.35, 53.28], [4.58, 8.88, 52.33], [9.51, 1.29, 50.6], [2.11, 9.35, 48.95], [4.58, 8.87, 47.86], [2.11, 9.35, 45.99], [4.58, 8.87, 44.89], [9.51, 1.29, 43.22], [2.11, 9.35, 41.54], [4.58, 8.87, 40.44], [2.11, 9.35, 38.58], [4.58, 8.87, 37.48], [9.51, 1.29, 35.81], [2.11, 9.35, 34.13], [4.58, 8.87, 33.03], [2.11, 9.35, 31.17], [4.59, 8.83, 30.06], [10.1, 1.07, 28.27], [2.58, 9.3, 26.23], [5.17, 9.19, 25.13], [5.4, 6.5, 53.28], [7.86, 6.03, 52.33], [-4.45, 8.41, 50.6], [5.4, 6.5, 48.95], [7.86, 6.03, 47.86], [5.4, 6.5, 45.99], [7.86, 6.03, 44.89], [-4.46, 8.4, 43.22], [5.4, 6.5, 41.54], [7.86, 6.03, 40.44], [5.4, 6.5, 38.58], [7.86, 6.03, 37.48], [-4.46, 8.4, 35.81], [5.4, 6.5, 34.13], [7.86, 6.03, 33.03], [5.4, 6.5, 31.17], [7.84, 6.05, 30.05], [-4.2, 8.31, 28.17], [5.76, 6.58, 26.02], [-3.17, 5.9, 25.15], [-2.0, 7.93, 53.28], [0.47, 7.45, 52.33], [-0.35, 9.83, 50.6], [-1.99, 7.93, 48.95], [0.47, 7.45, 47.86], [-1.99, 7.93, 45.99], [0.47, 7.45, 44.89], [-0.35, 9.82, 43.22], [-1.99, 7.93, 41.54], [0.47, 7.45, 40.44], [-1.99, 7.93, 38.58], [0.47, 7.45, 37.48], [-0.35, 9.82, 35.81], [-1.99, 7.93, 34.13], [0.47, 7.45, 33.03], [-1.99, 7.93, 31.17], [0.45, 7.48, 30.08], [4.95, 0.04, 28.46], [-1.81, 8.03, 26.44], [0.76, 7.53, 27.26], [1.29, 5.08, 53.28], [3.75, 4.61, 52.33], [2.94, 6.98, 50.6], [1.29, 5.08, 48.95], [3.76, 4.61, 47.86], [1.29, 5.08, 45.99], [3.76, 4.61, 44.89], [2.94, 6.98, 43.22], [1.29, 5.08, 41.54], [3.76, 4.61, 40.44], [1.29, 5.08, 38.58], [3.76, 4.61, 37.48], [2.94, 6.98, 35.81], [1.29, 5.08, 34.13], [3.76, 4.61, 33.03], [1.29, 5.08, 31.17], [3.79, 4.63, 30.06], [3.69, 6.92, 28.02], [1.75, 5.08, 26.78], [3.9, 4.69, 25.14], [4.58, 2.24, 53.28], [7.04, 1.76, 52.33], [6.22, 4.14, 50.6], [4.58, 2.24, 48.95], [7.04, 1.76, 47.86], [4.58, 2.24, 45.99], [7.04, 1.76, 44.89], [6.22, 4.13, 43.22], [4.58, 2.24, 41.54], [7.04, 1.76, 40.44], [4.58, 2.24, 38.58], [7.04, 1.76, 37.48], [6.22, 4.13, 35.81], [4.58, 2.24, 34.13], [7.04, 1.76, 33.03], [4.58, 2.24, 31.17], [7.03, 1.74, 30.08], [6.24, 4.45, 28.1], [4.79, 2.34, 26.52], [7.32, 1.69, 27.27], [8.68, 3.66, 53.28], [-0.35, 3.18, 52.33], [-1.17, 5.56, 50.6], [8.69, 3.66, 48.95], [-0.35, 3.18, 47.86], [8.68, 3.66, 45.99], [-0.35, 3.18, 44.89], [-1.17, 5.56, 43.22], [8.68, 3.66, 41.54], [-0.35, 3.18, 40.44], [8.68, 3.66, 38.58], [-0.35, 3.18, 37.48], [-1.17, 5.56, 35.81], [8.68, 3.66, 34.13], [-0.35, 3.18, 33.03], [8.68, 3.66, 31.17], [-0.34, 3.18, 30.12], [-1.23, 5.52, 28.53], [8.91, 3.78, 26.75], [-0.04, 3.17, 26.36]], "largest_force_eV_per_A": 0.017}, "notes_on_the_results": {"warnings": ["The joined cell has rearranged, moving an atom of Mg in Mg₃Sb₂ by 2.8 Å, and another search could end elsewhere."]}, "run_times": ["structure search with the learned potential PET-MAD and D3 (188 atoms): 223 s on 16 vCPUs (AMD EPYC).", "r²SCAN+rVV10 potentials and edges of a bulk crystal in our DFT code, 2 runs (3 to 5 atoms): 7 to 9 s each on 16 vCPUs (AMD EPYC).", "HSE06 band edges of a bulk crystal in our DFT code, 2 runs (3 to 5 atoms): 6 to 8 s each on 16 vCPUs (AMD EPYC).", "r²SCAN+rVV10 relaxation of a slab in our DFT code, 3 runs (48 to 188 atoms): 35 to 1,119 s each on 16 vCPUs (Intel Xeon).", "r²SCAN+rVV10 single point of a slab in our DFT code, 3 runs (48 to 188 atoms): 18 to 323 s each on 16 vCPUs (AMD EPYC, Intel Xeon)."]}